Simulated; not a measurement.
{"material": "R-3m B₆O(10-11) on Fm-3m GeTe(100)", "family": "junctions of semiconductors and insulators", "design": {"substrate": "GeTe Fm-3m", "film": "B6O", "fit": 1}, "method": "One abrupt interface between two stoichiometric slabs in vacuum, at 0 K, with the film strained to the substrate. Indices are on the axes of each space group's standard setting. Each crystal was relaxed beforehand in r²SCAN+rVV10 in VASP. The learned potential PET-MAD ranked its faces and endings, and with D3 chose the arrangement, and but for magnetic metals and some other magnets set the film's thinning and inner displacements and each slab's far face, which DFT holds as they are. r²SCAN+rVV10 in our DFT code (PAW, 480 eV, dipole correction) relaxed up to 6 Å on each side of the interface, and the same atoms of each slab alone, for up to three pairs of endings. The values are those of the pair with the highest work of separation less the cost of its two cuts, which is the potential's less what the bare slabs gain in DFT. Band edges are those of the unstrained bulk crystals in HSE06, plus any spin–orbit shift from r²SCAN in VASP, lined up by the atoms' potentials in each slab's middle, and followed to the interface along any field there.", "check_against_measurements": {"summary": "The valence offsets were compared with published measurements on 103 pairs, whatever face was measured, and the conduction offsets on 40, many of them derived from measured gaps. They were 0.91 and 0.93 eV off (root mean square). Half of the valence offsets were within 0.38 eV, but 19 missed by over 1 eV, and the worst by 3.9 eV. Sorted afterwards, those with a face that is said to be made neutral by a partly filled plane, or with a warning of a field, did no better than predicting no change, and those with a gap of over 6 eV were about 1.2 eV off. The work and the dipole are unchecked. About a fifth of the library was added after this comparison: most of its magnets, ordered alloys and semimetals, every crystal of over 24 atoms, and those with Pr, Nd or a noble gas.", "properties": {"valence offset": {"bar": "missed, with a mean error in a change of 0.92 eV, against a bar of 0.35 and 1.76 for predicting no change", "least_change_taken_as_resolved": "0.95 eV"}, "conduction offset": {"bar": "missed, with a mean error in a change of 0.70 eV, against a bar of 0.35 and 1.42 for predicting no change", "least_change_taken_as_resolved": "0.95 eV"}}}, "known_limit": "Our DFT code often warns that a k-mesh, which is shifted off Γ, lacks the crystal's symmetry. For 107 bulk crystals with that warning, the HSE06 gaps were within 0.1 eV of VASP's. Its effect on the slabs is untested.", "warnings": ["Spin–orbit coupling may close or invert GeTe's gap, which these edges don't allow for, so they may be out by a few tenths of an eV.", "Nothing tests how far the two crystals would react in time, or whether this interface could be grown. Other faces, endings or oxygen contents can give very different values."], "caution": "Some of these results are doubtful; see the notes after them.", "substrate": {"formula": "GeTe", "space_group": "Fm-3m", "lattice_lengths_A": [5.945, 5.945, 5.945], "face": "(100)", "cells_in_the_ending": 1, "outer_planes_before_relaxing": "GeTe, GeTe at 3.0 Å", "on_the_relaxed_bare_face": "each element's outermost atom lies at a depth of 0.0 Å for Te and 0.2 Å for Ge", "hse06_gap_eV": 0.28, "r2scan_rvv10_gap_without_spin_orbit_coupling_eV": 0.12, "spin_orbit_coupling_included": true, "bare_ionisation_energy_eV": 4.33, "bare_electron_affinity_eV": 4.05}, "film": {"formula": "B6O", "space_group": "R-3m", "lattice_lengths_A": [5.373, 5.373, 12.259], "face": "(10-11)", "cells_in_the_ending": 1, "outer_planes_before_relaxing": "B₂O, B₂ at 0.8 Å, B₄ at 1.6 Å, B₂ at 2.5 Å", "on_the_relaxed_bare_face": "each element's outermost atom lies at a depth of 0.0 Å for O and 0.2 Å for B", "note": "The lattice lengths are the unstrained crystal's, and the bare levels the strained film's.", "hse06_gap_eV": 2.8, "r2scan_rvv10_gap_without_spin_orbit_coupling_eV": 2.11, "spin_orbit_coupling_included": false, "bare_ionisation_energy_eV": 6.74, "bare_electron_affinity_eV": 3.94}, "fit": "3 cells of B₆O(10-11) on 4 of GeTe(100), with [10-1-2] along [011], in 70.7 Å² and 232 atoms; the film is strained by +4.3% and −3.8% in the plane and −0.1% along its normal", "values": {"valence_offset_eV": -1.22, "conduction_offset_eV": 1.31, "work_of_separation_J_per_m2": 2.16, "shortest_distance_across_A": 1.97, "interface_dipole_eV": 1.19, "alignment": "straddling (type I), with the lower conduction edge in GeTe and the higher valence edge in GeTe"}, "standard_errors": {}, "definitions": {"valence_offset_eV": "The film's valence edge less the substrate's.", "conduction_offset_eV": "The film's conduction edge less the substrate's.", "work_of_separation_J_per_m2": "The energy to part the interface into two relaxed slabs, with the film still strained.", "shortest_distance_across_A": "The shortest distance between an atom of the substrate and one of the film.", "interface_dipole_eV": "How far joining raises the film's levels against the substrate's, from where a common vacuum level puts them."}, "search": ["the learned potential PET-MAD, with D3's dispersion, relaxed 32 placings, and has a work of separation of 2.01 J/m² for this one", "GeTe ends, before relaxing and in one cell of its face, in GeTe, GeTe at 3.0 Å", "B₆O ends, before relaxing and in one cell of its face, in B₂O, B₂ at 0.8 Å, B₄ at 1.6 Å, B₂ at 2.5 Å"], "other_endings": [], "bonding": "shortest distance across 1.97 Å (O–Ge, the film's atom first); contacts within 1.17 times their covalent radii and 0.7 Å of both atoms' shortest: O–Ge 1.4 per nm² at 1.97 Å, B–Ge 5.7 per nm² at 2.07–2.17 Å, B–Te 2.8 per nm² at 2.23–2.28 Å", "structure": {"cell_A": [[-8.407, 0.0, 0.0], [-4.204, -8.407, 0.0], [0.0, 0.0, 53.76]], "symbols": "Ge Te Ge Te Ge Te Ge Te Ge Te Ge Te Ge Te Ge Te Ge Te Ge Te Ge Te Ge Te Ge Te Ge Te Ge Te Ge Te Ge Te Ge Te Ge Te Ge Te Ge Te Ge Te Ge Te Ge Te Ge Te Ge Te Ge Te Ge Te Ge Te Ge Te Ge Te Ge Te O B B B B B B B B B B B B O O B B B B B B B B B B B B O O B B B B B B B B B B B B O O B B B B B B B B B B B B O O B B B B B B B B B B B B O O B B B B B B B B B B B B O O B B B B B B B B B B B B O O B B B B B B B B B B B B O O B B B B B B B B B B B B O O B B B B B B B B B B B B O O B B B B B B B B B B B B O O B B B B B B B B B B B B O", "substrate_atoms": 64, "positions_from_the_learned_potential_A": [[-6.3, -1.94, 7.22], [-8.41, -4.32, 7.05], [-8.41, -4.11, 9.88], [-6.3, -2.2, 10.0], [-6.31, -2.1, 13.03], [-8.41, -4.2, 13.03], [-8.41, -4.2, 16.0], [-6.31, -2.1, 16.0], [-6.31, -2.1, 18.97], [-8.41, -4.2, 18.97], [-8.41, -4.2, 21.94], [-6.31, -2.1, 21.94], [-6.54, -2.12, 24.76], [-8.37, -4.21, 24.89], [-7.86, -4.93, 28.81], [-6.52, -2.55, 28.54], [-2.1, -1.94, 7.22], [-4.2, -4.32, 7.05], [-4.21, -4.11, 9.88], [-2.1, -2.2, 10.0], [-2.1, -2.1, 13.03], [-4.2, -4.2, 13.03], [-4.2, -4.2, 16.0], [-2.1, -2.1, 16.0], [-2.1, -2.1, 18.97], [-4.2, -4.2, 18.97], [-4.2, -4.2, 21.94], [-2.1, -2.1, 21.94], [-2.36, -2.07, 24.94], [-4.17, -4.2, 24.91], [-3.77, -2.97, 28.88], [-1.76, -1.89, 27.67], [-6.3, -6.14, 7.22], [-4.2, -0.12, 7.05], [-8.41, -8.32, 9.88], [-6.3, -6.41, 10.0], [-6.31, -6.31, 13.03], [-8.41, -8.41, 13.03], [-8.41, -8.41, 16.0], [-6.31, -6.31, 16.0], [-6.31, -6.31, 18.97], [-8.41, -8.41, 18.97], [-8.41, -8.41, 21.94], [-6.31, -6.31, 21.94], [-6.53, -6.33, 24.88], [-8.37, -8.4, 24.86], [-7.39, -8.31, 29.01], [-6.0, -6.42, 27.68], [-10.51, -6.14, 7.22], [-8.41, -0.12, 7.05], [-4.21, -8.32, 9.88], [-10.51, -6.41, 10.0], [-10.51, -6.31, 13.03], [-4.2, -8.41, 13.03], [-4.2, -8.41, 16.0], [-10.51, -6.31, 16.0], [-10.51, -6.31, 18.97], [-4.2, -8.41, 18.97], [-4.2, -8.41, 21.94], [-10.51, -6.31, 21.94], [-10.75, -6.31, 24.77], [-8.4, -0.01, 24.82], [-12.17, -7.92, 28.71], [-11.0, -5.41, 28.65], [-4.73, -5.3, 46.71], [-9.73, -5.3, 46.47], [-8.12, -5.3, 46.5], [-8.93, -3.76, 46.06], [-8.93, -6.84, 46.06], [-10.37, -6.21, 45.17], [-10.37, -4.39, 45.17], [-7.48, -4.4, 45.17], [-7.48, -6.2, 45.18], [-8.91, -6.75, 44.3], [-8.91, -3.84, 44.3], [-9.78, -5.3, 43.76], [-8.02, -5.3, 43.74], [-4.72, -5.3, 43.58], [-10.47, -5.3, 42.43], [-7.19, -5.3, 42.28], [-5.41, -5.3, 42.27], [-6.3, -3.85, 41.71], [-6.29, -6.75, 41.71], [-7.72, -6.2, 40.84], [-7.72, -4.4, 40.84], [-9.04, -7.19, 40.84], [-9.05, -3.4, 40.84], [-6.26, -6.75, 39.97], [-6.27, -3.84, 39.97], [-7.15, -5.3, 39.41], [-5.38, -5.3, 39.4], [-10.5, -5.3, 39.25], [-7.85, -5.3, 38.09], [-4.57, -5.3, 37.94], [-2.8, -5.3, 37.92], [-7.88, -6.65, 37.37], [-7.88, -3.95, 37.37], [-9.3, -3.4, 36.49], [-9.31, -7.2, 36.49], [-2.23, -4.39, 36.49], [-10.63, -6.2, 36.5], [-7.85, -3.95, 35.62], [-7.86, -6.64, 35.62], [-4.53, -5.3, 35.07], [-2.76, -5.3, 35.05], [-7.88, -5.3, 34.9], [-5.23, -5.3, 33.75], [-10.33, -5.3, 33.6], [-8.57, -5.3, 33.58], [-9.44, -3.85, 33.04], [-9.44, -6.74, 33.03], [-10.86, -6.2, 32.15], [-2.45, -4.41, 32.17], [-7.97, -4.39, 32.18], [-7.97, -6.19, 32.18], [-9.4, -6.8, 31.27], [-9.41, -3.78, 31.28], [-10.26, -5.3, 30.75], [-8.5, -5.28, 30.77], [-5.26, -5.29, 30.66], [-8.93, -8.1, 46.71], [-5.52, -8.1, 46.47], [-12.32, -8.1, 46.5], [-4.72, -6.56, 46.06], [-8.93, -1.23, 46.06], [-1.97, -0.6, 45.17], [-6.17, -7.2, 45.17], [-11.68, -7.2, 45.17], [-7.48, -0.6, 45.18], [-8.91, -1.15, 44.3], [-4.71, -6.65, 44.3], [-5.58, -8.1, 43.76], [-12.22, -8.1, 43.74], [-8.93, -8.1, 43.58], [-6.27, -8.1, 42.43], [-11.39, -8.1, 42.28], [-9.62, -8.1, 42.27], [-10.5, -6.65, 41.71], [-6.29, -1.15, 41.71], [-7.72, -0.6, 40.84], [-11.92, -7.2, 40.84], [-9.04, -1.59, 40.84], [-4.84, -6.2, 40.84], [-6.26, -1.14, 39.97], [-10.47, -6.64, 39.97], [-11.35, -8.1, 39.41], [-9.58, -8.1, 39.4], [-6.29, -8.1, 39.25], [-12.06, -8.1, 38.09], [-8.78, -8.1, 37.94], [-7.0, -8.1, 37.92], [-7.88, -1.05, 37.37], [-3.68, -6.75, 37.37], [-5.1, -6.2, 36.49], [-0.9, -1.6, 36.49], [-6.43, -7.19, 36.49], [-2.23, -0.6, 36.5], [-3.65, -6.75, 35.62], [-7.86, -1.04, 35.62], [-8.74, -8.1, 35.07], [-6.97, -8.1, 35.05], [-12.08, -8.1, 34.9], [-9.42, -8.1, 33.74], [-6.12, -8.1, 33.61], [-4.36, -8.1, 33.57], [-5.24, -6.66, 33.03], [-1.02, -1.13, 33.03], [-2.45, -0.6, 32.19], [-6.67, -7.22, 32.18], [-3.79, -7.19, 32.14], [-7.98, -0.57, 32.13], [-1.02, -1.2, 31.26], [-5.26, -6.59, 31.27], [-6.15, -8.12, 30.74], [-4.39, -8.07, 30.71], [-9.4, -8.1, 30.63], [-8.93, -2.5, 46.71], [-5.52, -2.5, 46.47], [-3.92, -2.5, 46.5], [-4.72, -0.96, 46.06], [-4.72, -4.04, 46.06], [-6.17, -3.4, 45.17], [-6.17, -1.59, 45.17], [-3.28, -1.59, 45.17], [-3.28, -3.4, 45.18], [-4.7, -3.95, 44.3], [-4.71, -1.04, 44.3], [-5.58, -2.5, 43.76], [-3.82, -2.5, 43.74], [-8.93, -2.5, 43.58], [-6.27, -2.5, 42.43], [-2.98, -2.5, 42.28], [-9.62, -2.5, 42.27], [-2.09, -1.05, 41.71], [-2.09, -3.95, 41.71], [-3.51, -3.4, 40.84], [-3.52, -1.6, 40.84], [-4.84, -4.39, 40.84], [-4.84, -0.6, 40.84], [-2.06, -3.95, 39.97], [-2.07, -1.04, 39.97], [-2.94, -2.5, 39.41], [-9.58, -2.49, 39.4], [-6.29, -2.49, 39.25], [-3.65, -2.5, 38.09], [-8.78, -2.5, 37.94], [-7.0, -2.5, 37.92], [-3.68, -3.85, 37.37], [-3.68, -1.15, 37.37], [-5.1, -0.6, 36.49], [-5.11, -4.4, 36.49], [-6.43, -1.59, 36.49], [-6.43, -3.4, 36.5], [-3.65, -1.14, 35.62], [-3.65, -3.84, 35.62], [-8.74, -2.5, 35.07], [-6.97, -2.49, 35.05], [-3.68, -2.49, 34.9], [-9.41, -2.49, 33.74], [-6.14, -2.48, 33.59], [-4.37, -2.5, 33.59], [-5.24, -1.05, 33.03], [-5.25, -3.94, 33.05], [-6.67, -3.38, 32.16], [-6.66, -1.59, 32.14], [-3.76, -1.61, 32.19], [-3.77, -3.41, 32.21], [-5.23, -4.01, 31.31], [-5.2, -0.99, 31.27], [-6.05, -2.49, 30.75], [-4.3, -2.52, 30.81], [-9.41, -2.5, 30.65]], "relaxed_positions_A": [[-6.3, -1.94, 7.22], [-8.41, -4.32, 7.05], [-8.41, -4.11, 9.88], [-6.3, -2.2, 10.0], [-6.31, -2.1, 13.03], [-8.41, -4.2, 13.03], [-8.41, -4.2, 16.0], [-6.31, -2.1, 16.0], [-6.31, -2.1, 18.97], [-8.41, -4.2, 18.97], [-8.41, -4.2, 21.94], [-6.31, -2.1, 21.94], [-6.54, -2.07, 24.72], [-8.43, -4.18, 24.87], [-6.92, -5.17, 29.46], [-6.51, -2.7, 28.6], [-2.1, -1.94, 7.22], [-4.2, -4.32, 7.05], [-4.21, -4.11, 9.88], [-2.1, -2.2, 10.0], [-2.1, -2.1, 13.03], [-4.2, -4.2, 13.03], [-4.2, -4.2, 16.0], [-2.1, -2.1, 16.0], [-2.1, -2.1, 18.97], [-4.2, -4.2, 18.97], [-4.2, -4.2, 21.94], [-2.1, -2.1, 21.94], [-2.39, -2.0, 24.93], [-4.21, -4.18, 24.88], [-3.73, -3.04, 28.93], [-1.78, -1.95, 27.67], [-6.3, -6.14, 7.22], [-4.2, -0.12, 7.05], [-8.41, -8.32, 9.88], [-6.3, -6.41, 10.0], [-6.31, -6.31, 13.03], [-8.41, -8.41, 13.03], [-8.41, -8.41, 16.0], [-6.31, -6.31, 16.0], [-6.31, -6.31, 18.97], [-8.41, -8.41, 18.97], [-8.41, -8.41, 21.94], [-6.31, -6.31, 21.94], [-6.6, -6.26, 24.76], [-8.46, -8.37, 24.88], [-7.46, -8.42, 29.08], [-5.93, -6.7, 27.63], [-10.51, -6.14, 7.22], [-8.41, -0.12, 7.05], [-4.21, -8.32, 9.88], [-10.51, -6.41, 10.0], [-10.51, -6.31, 13.03], [-4.2, -8.41, 13.03], [-4.2, -8.41, 16.0], [-10.51, -6.31, 16.0], [-10.51, -6.31, 18.97], [-4.2, -8.41, 18.97], [-4.2, -8.41, 21.94], [-10.51, -6.31, 21.94], [-10.75, -6.23, 24.74], [-8.4, 0.01, 24.81], [-12.04, -7.94, 28.79], [-10.95, -5.47, 28.67], [-4.72, -5.3, 46.78], [-9.72, -5.3, 46.55], [-8.12, -5.3, 46.57], [-8.92, -3.76, 46.14], [-8.92, -6.84, 46.13], [-10.37, -6.21, 45.24], [-10.37, -4.4, 45.24], [-7.48, -4.4, 45.25], [-7.48, -6.2, 45.25], [-8.9, -6.76, 44.37], [-8.9, -3.85, 44.37], [-9.78, -5.3, 43.83], [-8.01, -5.3, 43.81], [-4.72, -5.3, 43.66], [-10.47, -5.3, 42.5], [-7.18, -5.3, 42.35], [-5.41, -5.3, 42.34], [-6.29, -3.85, 41.78], [-6.29, -6.76, 41.78], [-7.71, -6.21, 40.91], [-7.72, -4.4, 40.91], [-9.04, -7.2, 40.91], [-9.04, -3.4, 40.91], [-6.26, -6.75, 40.04], [-6.27, -3.84, 40.04], [-7.14, -5.3, 39.48], [-5.37, -5.3, 39.47], [-10.49, -5.3, 39.32], [-7.85, -5.3, 38.16], [-4.57, -5.3, 38.01], [-2.79, -5.3, 38.0], [-7.88, -6.65, 37.44], [-7.87, -3.95, 37.44], [-9.3, -3.4, 36.57], [-9.3, -7.2, 36.57], [-2.22, -4.39, 36.56], [-10.63, -6.2, 36.57], [-7.85, -3.95, 35.7], [-7.85, -6.65, 35.7], [-4.53, -5.3, 35.14], [-2.76, -5.3, 35.12], [-7.88, -5.3, 34.97], [-5.22, -5.3, 33.82], [-10.33, -5.3, 33.66], [-8.56, -5.3, 33.66], [-9.43, -3.85, 33.09], [-9.44, -6.75, 33.1], [-10.84, -6.2, 32.19], [-2.43, -4.41, 32.19], [-7.97, -4.4, 32.26], [-7.97, -6.21, 32.27], [-9.38, -6.81, 31.34], [-9.38, -3.78, 31.33], [-10.21, -5.31, 30.77], [-8.47, -5.31, 30.86], [-5.37, -5.27, 30.67], [-8.93, -8.11, 46.78], [-5.52, -8.1, 46.55], [-12.32, -8.1, 46.57], [-4.72, -6.57, 46.14], [-8.92, -1.24, 46.13], [-1.96, -0.6, 45.24], [-6.17, -7.2, 45.24], [-11.68, -7.2, 45.25], [-7.48, -0.6, 45.25], [-8.9, -1.15, 44.37], [-4.7, -6.65, 44.37], [-5.57, -8.1, 43.83], [-12.22, -8.1, 43.81], [-8.92, -8.1, 43.66], [-6.26, -8.11, 42.5], [-11.39, -8.11, 42.35], [-9.61, -8.1, 42.34], [-10.49, -6.65, 41.78], [-6.29, -1.15, 41.78], [-7.71, -0.6, 40.91], [-11.92, -7.2, 40.91], [-9.04, -1.59, 40.91], [-4.84, -6.2, 40.91], [-6.26, -1.15, 40.04], [-10.47, -6.65, 40.04], [-11.35, -8.1, 39.48], [-9.58, -8.1, 39.47], [-6.29, -8.1, 39.32], [-12.05, -8.11, 38.16], [-8.77, -8.11, 38.01], [-7.0, -8.1, 38.0], [-7.88, -1.05, 37.44], [-3.67, -6.76, 37.44], [-5.1, -6.21, 36.57], [-0.9, -1.6, 36.57], [-6.42, -7.2, 36.56], [-2.22, -0.6, 36.57], [-3.64, -6.75, 35.7], [-7.85, -1.04, 35.7], [-8.73, -8.1, 35.14], [-6.96, -8.1, 35.12], [-12.08, -8.1, 34.97], [-9.41, -8.11, 33.81], [-6.11, -8.11, 33.68], [-4.34, -8.09, 33.63], [-5.24, -6.66, 33.09], [-1.01, -1.14, 33.09], [-2.44, -0.61, 32.24], [-6.67, -7.23, 32.25], [-3.79, -7.18, 32.18], [-7.98, -0.57, 32.18], [-1.01, -1.21, 31.32], [-5.27, -6.66, 31.34], [-6.15, -8.14, 30.79], [-4.38, -8.08, 30.75], [-9.4, -8.1, 30.7], [-8.93, -2.5, 46.78], [-5.52, -2.5, 46.55], [-3.91, -2.5, 46.57], [-4.72, -0.96, 46.14], [-4.72, -4.04, 46.13], [-6.17, -3.41, 45.24], [-6.17, -1.59, 45.24], [-3.27, -1.6, 45.25], [-3.27, -3.4, 45.25], [-4.7, -3.95, 44.37], [-4.7, -1.04, 44.37], [-5.57, -2.5, 43.83], [-3.81, -2.5, 43.81], [-8.92, -2.5, 43.66], [-6.26, -2.5, 42.5], [-2.98, -2.5, 42.35], [-9.61, -2.5, 42.34], [-2.09, -1.05, 41.78], [-2.08, -3.95, 41.78], [-3.51, -3.4, 40.91], [-3.51, -1.6, 40.91], [-4.84, -4.39, 40.91], [-4.84, -0.6, 40.91], [-2.06, -3.95, 40.04], [-2.06, -1.04, 40.04], [-2.94, -2.5, 39.48], [-9.58, -2.5, 39.47], [-6.29, -2.5, 39.32], [-3.65, -2.5, 38.16], [-8.77, -2.5, 38.01], [-7.0, -2.5, 38.0], [-3.68, -3.85, 37.44], [-3.67, -1.15, 37.44], [-5.1, -0.6, 36.57], [-5.1, -4.4, 36.57], [-6.42, -1.59, 36.56], [-6.42, -3.4, 36.57], [-3.64, -1.15, 35.7], [-3.65, -3.84, 35.7], [-8.73, -2.5, 35.14], [-6.96, -2.5, 35.12], [-3.67, -2.5, 34.97], [-9.4, -2.5, 33.81], [-6.13, -2.48, 33.67], [-4.35, -2.5, 33.66], [-5.22, -1.05, 33.09], [-5.24, -3.95, 33.12], [-6.66, -3.38, 32.24], [-6.65, -1.58, 32.2], [-3.76, -1.61, 32.25], [-3.76, -3.42, 32.25], [-5.22, -3.96, 31.39], [-5.19, -0.99, 31.34], [-6.05, -2.48, 30.82], [-4.3, -2.52, 30.85], [-9.39, -2.5, 30.69]], "largest_force_eV_per_A": 0.061}, "notes_on_the_results": {"warnings": ["The slab of B₆O carries a field, by which its levels are put 0.25 eV higher at the interface than in its middle. The values are less sure for that.", "Alone, the slab of B₆O has states deep in its gap, as a face that isn't fully reconstructed does. Its bare levels, the dipole and the work may therefore be far from a real surface's, and so may the line-up where the crystals hardly bond.", "The joined cell has next to no gap in r²SCAN, so the offsets depend on how the states there are filled.", "The joined cell has rearranged, moving an atom of Ge in GeTe by 2.4 Å, and another search could end elsewhere.", "The crystals have begun to react or mix, and the values include that. These atoms have lost at least half of their shortest bonds to their own crystal, and are bonded to the other: 1 Ge of GeTe (from Te to O), 1 Ge of GeTe (from Te to B) and 1 Te of GeTe (from Ge to B)."]}, "run_times": ["structure search with the learned potential PET-MAD and D3 (232 atoms): 791 s on 16 vCPUs (AMD EPYC).", "r²SCAN+rVV10 potentials and edges of a bulk crystal in our DFT code, 2 runs (2 to 14 atoms): 3 to 4 s each on 16 vCPUs (AMD EPYC).", "HSE06 band edges of a bulk crystal in our DFT code, 2 runs (2 to 14 atoms): 5 to 8 s each on 16 vCPUs (AMD EPYC, Intel Xeon).", "r²SCAN+rVV10 relaxation of a slab in our DFT code, 3 runs (64 to 232 atoms): 160 to 1,085 s each on 16 vCPUs (Intel Xeon).", "r²SCAN+rVV10 single point of a slab in our DFT code, 3 runs (64 to 232 atoms): 124 to 660 s each on 16 vCPUs (Intel Xeon)."]}